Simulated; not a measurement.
{"series": "Wet etching by H₂O₂ with HF, as an oxidant, with 3 further water molecules: SiH–SiH₃, with SiH₃ or OSiH₃ on the centre", "what_changes": "the number of OSiH₃ groups on the centre", "about": "These values are gathered from the members' own records, and the series may have further members that aren't given here. A pair of members is compared in the methods that have both. The methods disagree on it if two put it in opposite orders, each by more than any stated margin, and it's otherwise too close to tell if one is within that margin. Signs are counted likewise. A percentage is null where the mean size is within the margin. Agreement between methods doesn't show that they're right.", "quantities": [{"quantity": "the free-energy barrier at 25 °C, in kJ/mol, as the largest rise from the separate reactants, their complex or an intermediate", "methods_and_checks": ["Each cluster is a free molecule, whose name gives the bond that breaks after a dash, or as atoms 1 and 2 of its SMILES, and one step's rate isn't a film's etch rate. The functionals' values are def2-TZVPD single points by PySCF 2.15.1, in SMD water unless another continuum is named, on B3LYP-D4's structures, which a learned potential proposed, and with B3LYP-D4's vibrations. Any CCSD(T) is Psi4 1.11's DLPNO, with MP2's correction to the basis limit and ωB97M-V's solvation. The separate reactants are the cluster alone, and the etchant with its waters, each at 1 mol/L but for water, which is pure. Every method's barrier is along the path whose top is the lowest found by ωB97M-V, though it may start from a minimum beside that path, and every method's highest free energy is on that same path, which needn't be the lowest by the other methods. These calculations missed their check against measurements. ωB97M-V's barriers are 13 kJ/mol (17%) off on average for molecules in water, and order 49 of 53 clearly different pairs rightly, but its differences are about as far off as the measured ones are large. Against films' etch rates it's 27 kJ/mol (30%) off for Si, Ge and their compounds, and 44 (54%) too low for metals' oxides. It orders only 24 of 35 clear pairs of films rightly, and wrongly makes nitride faster than silica in dilute HF, and Ge slower than Si in H₂O₂.", "In our oxidations by peroxides, ωB97M-V is on average 14 kJ/mol (about 12% of the barrier) above CCSD(T) at 100 highest saddles whose O–O is over 1.7 Å, by up to 49, but on average level with it at 292 shorter ones. So a barrier with a long O–O is probably too high, and its choice between two mechanisms with unlike O–O lengths is unreliable.", "The products' complex is the lowest oxidised form that was found, which may lie further steps beyond the last saddle.", "The etchant's parts start together, and the cost of bringing them together from a dilute bath is left out."], "members": [{"member": "SiH(SiH₃)₂–SiH₃", "note": "Oxidation in several steps. Its zero leaves out the coming together of HF and H₂O₂ from a dilute bath, whose free energy is +10 kJ/mol by ωB97M-V at 1 mol/L, from three waters round each.", "ωB97M-V": 124.2, "PBE0-D3(BJ)": 112.4, "LC-ωPBE-D3(BJ)": 141.6, "ωB97M-V in C-PCM": 135.1}, {"member": "SiH(OSiH₃)(SiH₃)–SiH₃", "note": "Oxidation in several steps. Its zero leaves out the coming together of HF and H₂O₂ from a dilute bath, whose free energy is +10 kJ/mol by ωB97M-V at 1 mol/L, from three waters round each.", "ωB97M-V": 107.4, "PBE0-D3(BJ)": 93.8, "LC-ωPBE-D3(BJ)": 126.0, "ωB97M-V in C-PCM": 116.4}, {"member": "SiH(OSiH₃)₂–SiH₃", "note": "Oxidation in one step. Its zero leaves out the coming together of HF and H₂O₂ from a dilute bath, whose free energy is +10 kJ/mol by ωB97M-V at 1 mol/L, from three waters round each.", "ωB97M-V": 108.5, "PBE0-D3(BJ)": 95.3, "r²SCAN-D4": 57.0, "LC-ωPBE-D3(BJ)": 126.9, "ωB97M-V in C-PCM": 122.7}]}, {"quantity": "the path's highest free energy above the separate reactants at 25 °C, in kJ/mol", "methods_and_checks": ["Each cluster is a free molecule, whose name gives the bond that breaks after a dash, or as atoms 1 and 2 of its SMILES, and one step's rate isn't a film's etch rate. The functionals' values are def2-TZVPD single points by PySCF 2.15.1, in SMD water unless another continuum is named, on B3LYP-D4's structures, which a learned potential proposed, and with B3LYP-D4's vibrations. Any CCSD(T) is Psi4 1.11's DLPNO, with MP2's correction to the basis limit and ωB97M-V's solvation. The separate reactants are the cluster alone, and the etchant with its waters, each at 1 mol/L but for water, which is pure. Every method's barrier is along the path whose top is the lowest found by ωB97M-V, though it may start from a minimum beside that path, and every method's highest free energy is on that same path, which needn't be the lowest by the other methods. These calculations missed their check against measurements. ωB97M-V's barriers are 13 kJ/mol (17%) off on average for molecules in water, and order 49 of 53 clearly different pairs rightly, but its differences are about as far off as the measured ones are large. Against films' etch rates it's 27 kJ/mol (30%) off for Si, Ge and their compounds, and 44 (54%) too low for metals' oxides. It orders only 24 of 35 clear pairs of films rightly, and wrongly makes nitride faster than silica in dilute HF, and Ge slower than Si in H₂O₂.", "In our oxidations by peroxides, ωB97M-V is on average 14 kJ/mol (about 12% of the barrier) above CCSD(T) at 100 highest saddles whose O–O is over 1.7 Å, by up to 49, but on average level with it at 292 shorter ones. So a barrier with a long O–O is probably too high, and its choice between two mechanisms with unlike O–O lengths is unreliable.", "The products' complex is the lowest oxidised form that was found, which may lie further steps beyond the last saddle.", "The etchant's parts start together, and the cost of bringing them together from a dilute bath is left out."], "members": [{"member": "SiH(SiH₃)₂–SiH₃", "ωB97M-V": 124.2, "PBE0-D3(BJ)": 112.4, "LC-ωPBE-D3(BJ)": 141.6, "ωB97M-V in C-PCM": 135.1}, {"member": "SiH(OSiH₃)(SiH₃)–SiH₃", "ωB97M-V": 107.4, "PBE0-D3(BJ)": 93.8, "LC-ωPBE-D3(BJ)": 126.0, "ωB97M-V in C-PCM": 116.4}, {"member": "SiH(OSiH₃)₂–SiH₃", "ωB97M-V": 108.5, "PBE0-D3(BJ)": 95.3, "r²SCAN-D4": 57.0, "LC-ωPBE-D3(BJ)": 126.9, "ωB97M-V in C-PCM": 122.7}]}]}